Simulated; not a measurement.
{"material": "amorphous Ge₁₁Si₁₀Te₇₉", "family": "chalcogenide glasses", "design": {"Ge": 11, "As": 0, "Sb": 0, "Si": 10, "Ga": 0, "chalcogens": {"Te": 100}}, "nominal_atomic_percent": {"Ge": 11, "Si": 10, "Te": 79.0}, "method": "One small cell of this glass, which a learned potential quenched from the melt. r²SCAN-D3 in the DFT code relaxed the atoms without spin, in a cell whose volume the potential had set, and HSE06 was run on the result. A gap lies between a cell's highest filled and lowest empty levels at Γ. The gap without tail states leaves about four orbitals per hundred atoms out of each band. The formation energy is from the elements' crystals, with no correction. The quench is many orders of magnitude faster than any real melt's, and the glass has no hydrogen or pores, so a deposited film may be denser or lighter. This composition may crystallise or unmix when it is really melted. In tests r²SCAN-D3 lowered the potential's resting cells by 20 to 75 meV/atom, so the potential's structures are approximate.", "check_against_measurements": "None of these values has been checked against measurements.", "atoms_in_the_cell": {"Ge": 9, "Si": 8, "Te": 64}, "shows_crystalline_order": false, "formation_energy_ev_per_atom": 0.064, "r2scan_gap_ev": 0.224, "r2scan_gap_without_tail_states_ev": 1.065, "hse06_gap_ev": 0.344, "hse06_gap_without_tail_states_ev": 1.391, "relaxation": {"converged": true, "steps": 29, "energy_change_ev": -3.577, "largest_force_left_ev_per_angstrom": 0.034}, "structure_from_the_learned_potential": {"cubic_cell_side_angstrom": 14.307, "positions_angstrom": {"Ge": [[1.275, 12.281, 7.547], [9.608, 0.582, 1.156], [8.876, 13.622, 3.234], [5.607, 5.565, 9.906], [13.284, 10.428, 13.108], [4.49, 4.855, 6.075], [2.471, 7.638, 10.268], [9.822, 5.171, 6.194], [6.292, 4.688, 7.712]], "Si": [[1.332, 7.988, 4.172], [11.223, 2.441, 3.982], [5.862, 2.077, 1.219], [2.741, 0.795, 13.901], [2.408, 2.866, 0.572], [13.528, 9.745, 9.799], [0.541, 2.564, 11.769], [0.874, 10.908, 3.039]], "Te": [[13.262, 2.863, 5.415], [10.572, 13.745, 9.345], [0.53, 14.244, 9.118], [5.928, 10.529, 1.922], [6.85, 11.157, 12.696], [9.106, 12.301, 7.474], [5.497, 7.912, 12.845], [4.9, 14.164, 0.489], [0.113, 4.567, 3.267], [0.616, 4.214, 13.71], [12.055, 12.154, 1.551], [2.049, 11.178, 0.811], [9.944, 11.229, 3.061], [8.01, 7.071, 1.69], [9.543, 9.689, 8.221], [2.03, 13.757, 5.485], [3.393, 10.85, 8.18], [8.018, 13.464, 11.715], [2.24, 6.448, 2.42], [10.135, 0.505, 5.179], [1.122, 6.878, 6.43], [11.357, 7.303, 0.594], [9.907, 3.244, 7.941], [2.788, 1.36, 11.471], [11.432, 10.079, 11.181], [2.71, 7.876, 12.947], [3.862, 7.314, 6.704], [13.815, 7.839, 13.667], [8.122, 2.498, 0.201], [2.731, 10.066, 4.503], [13.526, 9.006, 3.273], [4.248, 1.004, 6.985], [9.296, 6.106, 11.097], [1.877, 2.396, 2.961], [7.744, 6.612, 6.764], [0.878, 10.973, 11.229], [4.737, 12.778, 9.59], [5.598, 4.882, 3.726], [4.598, 4.04, 0.201], [3.097, 5.008, 10.243], [4.171, 11.732, 12.109], [12.583, 0.475, 7.615], [6.488, 13.314, 4.32], [9.096, 8.763, 14.064], [10.11, 13.085, 13.601], [10.9, 2.326, 11.245], [5.839, 8.167, 10.08], [13.486, 10.639, 7.427], [14.054, 12.967, 3.897], [9.768, 4.472, 3.684], [10.483, 8.842, 5.738], [13.008, 0.91, 12.452], [11.179, 4.783, 12.622], [14.072, 7.271, 9.896], [6.776, 10.527, 4.554], [7.198, 4.414, 11.592], [0.026, 3.758, 9.677], [11.941, 6.656, 6.564], [11.898, 1.805, 1.65], [6.018, 2.118, 3.748], [2.604, 3.162, 6.575], [7.296, 2.304, 7.661], [0.761, 13.591, 0.06], [5.307, 7.827, 1.976]]}}, "structure_relaxed_by_dft": {"cubic_cell_side_angstrom": 14.307, "positions_angstrom": {"Ge": [[1.404, 12.05, 7.467], [9.581, 0.596, 1.394], [8.921, 13.687, 3.499], [5.862, 5.422, 10.172], [13.19, 10.929, 12.896], [4.441, 4.753, 6.572], [2.86, 7.564, 9.647], [9.888, 5.357, 6.372], [6.469, 4.667, 7.923]], "Si": [[1.376, 8.036, 3.671], [11.063, 2.55, 4.073], [5.81, 2.223, 1.225], [2.773, 0.969, 14.144], [2.472, 3.134, 0.691], [13.808, 9.3, 9.588], [0.401, 2.429, 11.818], [0.491, 10.95, 2.906]], "Te": [[13.036, 3.305, 5.464], [10.837, 13.52, 9.558], [0.931, 13.731, 9.411], [5.537, 10.479, 1.632], [7.349, 11.319, 11.568], [8.883, 12.722, 7.697], [6.132, 7.929, 13.036], [5.054, 14.293, 0.305], [13.925, 4.733, 3.264], [0.622, 4.228, 13.667], [11.634, 11.794, 1.506], [1.411, 11.448, 0.501], [9.361, 11.17, 2.973], [8.787, 7.672, 1.967], [8.66, 10.002, 7.62], [1.486, 13.641, 5.394], [3.847, 11.132, 7.774], [7.986, 13.978, 11.64], [2.584, 6.773, 1.836], [10.341, 0.512, 5.37], [1.296, 6.301, 5.482], [11.659, 6.914, 0.291], [10.256, 3.459, 8.111], [2.729, 1.417, 11.677], [11.598, 9.494, 10.824], [2.237, 8.29, 13.879], [3.63, 7.269, 6.877], [13.651, 8.224, 12.978], [8.217, 2.743, 0.824], [2.442, 10.204, 4.355], [13.424, 8.834, 2.884], [4.575, 0.904, 7.227], [9.461, 5.694, 11.087], [1.809, 2.948, 3.131], [7.684, 6.695, 6.82], [1.052, 10.437, 11.252], [4.167, 12.945, 9.825], [5.22, 4.846, 4.068], [4.718, 4.22, 0.146], [3.321, 5.087, 10.507], [4.613, 11.222, 11.994], [12.967, 0.027, 7.909], [6.434, 13.493, 4.477], [9.047, 7.931, 13.51], [9.755, 13.154, 13.778], [10.799, 1.959, 11.222], [6.67, 7.92, 10.289], [13.678, 10.389, 7.296], [13.524, 12.857, 3.931], [9.426, 4.456, 3.968], [10.41, 9.204, 5.571], [12.878, 0.725, 12.58], [11.39, 4.507, 12.622], [0.268, 6.887, 9.338], [6.313, 10.768, 4.321], [7.318, 4.11, 11.887], [14.14, 3.53, 9.7], [11.784, 7.098, 6.737], [11.826, 1.912, 1.759], [5.11, 2.107, 3.674], [2.721, 2.864, 7.232], [7.672, 2.408, 7.629], [0.747, 14.161, 0.794], [5.987, 7.816, 2.057]]}}, "run_times": ["a learned potential's quench at 0.5 K/ps in LAMMPS, 4 melts to a run, 4 runs (400 atoms): 4,517 to 6,653 s each on 4 vCPUs (AMD EPYC, Intel Xeon).", "a learned potential's quench of 6 small cells in LAMMPS (81 atoms): 296 s on 4 vCPUs (AMD EPYC).", "r²SCAN-D3 relaxation, 6 runs (81 atoms): 130 to 571 s each on 16 vCPUs (AMD EPYC).", "r²SCAN-D3 single point, 6 runs (81 atoms): 11 to 19 s each on 16 vCPUs (AMD EPYC).", "HSE06 single point, 6 runs (81 atoms): 30 to 62 s each on 16 vCPUs (AMD EPYC, Intel Xeon)."]}